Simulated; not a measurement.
{"film": "amorphous In–Ga oxide (In:Ga = 3:1)", "defect": "one added F", "series": "Added F atoms in amorphous In–Ga oxide (In:Ga = 3:1), from site to site", "method": "Plane-wave PAW DFT in our DFT code, at the one k-point (¼, ¼, ¼) and at the film's own fixed lattice. r²SCAN found the structures, with the middle of a smooth cutoff at 330 eV in the searches and then at 540 eV. HSE06, DD-PBE0 and HISS are single points at those structures, at 510 eV. DD-PBE0 has 1/ε∞ = 0.255 of exact exchange, by the film's calculated ε∞, and HISS is a double range-separated hybrid. An even number of electrons was relaxed without spin, and then tested for a lower magnetic state in r²SCAN, but not in the hybrids. \"HSE06, relaxed\" is no single point, but has each structure converged again in HSE06. At each charge DFT relaxed starting structures about the site. Where a first round of those gave a form of the wanted sort, with an even number of electrons, a learned potential proposed more. The lowest form of that sort was taken, which needn't be the lowest in the cell. Where hops were searched, it then settled, step by step, into any lower minimum that it reaches with its charge kept, either over less than 0.2 eV or, if that minimum is no hop away, by a way no higher than its lowest hop. The film wasn't annealed about it. Only the ion F⁻ was searched, between the film's atoms or in the place of an O that it pushes out. The first starts lay within about 3.5 Å of the chosen O, and were followed wherever they relaxed to. A hop moves the defect by over 1.5 Å, or changes which anions are bonded to each other. It keeps its charge all the way, and in r²SCAN has a barrier back of at least 0.15 eV. Ways on which the charge leaves for a band weren't aimed at, and don't count. A move of under 2.5 Å counts only if the ion both loses a metal and gains one. Changing places with an O was hardly searched. A hop may only cross the void that it's in, and leaving that can take several times as much, so the lowest doesn't show how mobile it is. A hop's barrier is r²SCAN's highest saddle over the start, with no zero-point energy or correction for images. Where it has several, those within 0.1 eV of that one were tested too, and some lower ones, as where its prefactor is large. Its rate adds the waiting time over any of them that lengthens the wait by a quarter or more in some method. An untested one may still be the slowest. A rate is along that one way, and counts no time in any minimum but the start. A hop's end may fall further. A single hop may be undone, so these aren't the activation energies of diffusion. Climbing-image nudged elastic bands (NEBs) ran towards the likeliest neighbouring minima. A saddle was sought at each hump, and any that converged was relaxed down both sides, until saddles, or NEBs with no hump, joined the two ends, or a few rounds had run. The lowest hops found are given, with each sort of end in turn. Rates are from harmonic transition-state theory with quantum modes and no thermal expansion, times Skodje and Truhlar's tunnelling factor for a parabolic barrier. A prefactor is one saddle's rate divided by exp(−barrier/kT), so it includes the zero-point energy, which the barrier leaves out. Every method's rate has r²SCAN's prefactor, in which any other mode within 15 cm⁻¹ of zero counts as 15. The modes are the whole cell's, at the lower cutoff. Structures and charges are r²SCAN's. A way that was still unjoined after a few rounds of NEBs was dropped, unless those put it under every joined hop, in which case more were run. In, Ga and Zn count as bonded to O, F or N within 2.65, 2.35 and 2.5 Å, and to Cl within 0.35 more. Two anions are bonded within 2.1 Å, or 2.3 with Cl. A metal's count of O leaves out an added O₂. Its bond to O is broken or made if it passes that length by 0.15 Å on both sides.", "film's_making": "The film is modelled by 8 cubic, periodic and stoichiometric cells of 180 atoms, with no surface and no hydrogen of their own. A learned potential cooled each from a melt, at 10 K/ps from 1,900 to 700 K, at no pressure. r²SCAN relaxed the cells to zero pressure, though a cube keeps a shear stress of about 1 GPa, and aged them: it put a vacancy (neutral, and +2) or a proton at each O, or a hydride beside each metal atom, relaxed, undid that and relaxed again, and kept any form that was over 0.04 eV lower with no O–O or metal–metal bond. A wider search can still find lower ones. A sputtered or ALD film isn't made so, and its structure may differ.", "known_errors": "At 14 sites of seven such defects in two compositions, r²SCAN's search was repeated with about twice the starts and paths. Two, of F and Cl in an O's place, found lower starts and hadn't ended. Of the others' 14 lowest barriers, eight stayed within 0.05 eV, and six fell, by 3 to 23%, so a lower hop is often missed. Converged again in cells four times as large, in r²SCAN at the lower cutoff, 13 barriers moved by 0.06 eV (root mean square; 4% of their mean), and one of them by about 20%. Another, which moves 26 atoms, didn't converge there. At the same structures, 94 r²SCAN barriers, none of them O₂'s, differed in VASP by 0.05 eV (root mean square; 4% of their mean), and the oxide ion's by 9%. Against the RPA at the same structures, 131 barriers of F, Cl, N₂ and the oxide ion differed by 8% in r²SCAN, 4% in HSE06, 5% in DD-PBE0 and 14% in HISS (root mean squares, over their mean of 1.3 eV). These defects' prefactors weren't tested, and nor was the harmonic approximation.", "lab_check": "We know of no measured barrier or rate that is surely this defect's, so these values are unchecked.", "cell": {"atoms": "In54 Ga18 O108", "side_Å": 13.28, "film's_density_g/cm³": 6.51}, "site": "cell 6, site 172, an O that was chosen at random, apart from its cell's others", "charges": [{"charge": "−1", "start": {"it_is": "a fluoride ion", "its_anions": [{"atom": "F", "its_metals_(and_how_many_O_each_has)": "In at 2.20 Å (5 O), In at 2.24 Å (5 O)", "Bader_charge_e": -0.8}]}, "search": "21 relaxations at neighbouring places, 30 NEBs and 20 saddles, some of which may be the same", "hops": [{"hop": "F moves to another place", "its_move_Å": 4.11, "its_metals": {"kept": "none", "lost": "In2", "gained": "In3"}, "saddles_on_the_way": 1, "film's_change": {"furthest_move": "F by 4.11 Å", "move_over_0.5_Å": "1 F and 3 O", "bonds_broken": "2 In–O", "bonds_made": "2 In–O"}, "saddle": {"its_unstable_mode_moves_most": "F", "its_anions": [{"atom": "F", "its_metals_(and_how_many_O_each_has)": "In at 2.21 Å (5 O), In at 2.26 Å (5 O), In at 2.52 Å (5 O)", "Bader_charge_e": -0.8}], "atoms_within_3.5_Å_of_the_moving_F_xyz": "F 0.00 0.00 0.00; In 0.74 -0.52 -2.02; In 0.35 -1.54 1.61; O 1.07 -2.09 -0.50; O -0.82 2.14 0.91; In 1.14 1.80 1.35; O -0.97 0.85 -2.29; O 1.87 -0.06 1.92; O -1.61 -0.73 2.17; In -1.44 2.71 -1.02; O 1.81 2.75 -0.36; O 2.58 0.44 -2.15; In -2.44 1.42 1.93", "imaginary_wavenumber_cm⁻¹": 80}, "end": {"it_is": "a fluoride ion", "its_anions": [{"atom": "F", "its_metals_(and_how_many_O_each_has)": "In at 2.21 Å (6 O), In at 2.39 Å (5 O), In at 2.40 Å (5 O)", "Bader_charge_e": -0.81}]}, "end_over_the_start_eV": {"r²SCAN": 0.84, "HSE06": 0.94, "DD-PBE0": 0.94, "HISS": 1.1, "HSE06, relaxed": 0.95}, "barrier_eV": {"r²SCAN": 1.52, "HSE06": 1.58, "DD-PBE0": 1.58, "HISS": 1.71, "HSE06, relaxed": 1.6}, "barrier's_range_across_methods": {"eV": 0.19, "percent_of_their_mean": 12}, "zero-point_change_eV": -0.02, "rates": {"100 °C": {"prefactor_THz": 10.0, "log10_of_the_rate_per_second": {"r²SCAN": -7.6, "HSE06": -8.4, "DD-PBE0": -8.4, "HISS": -10.1, "HSE06, relaxed": -8.6}, "range_in_decades": 2.5}, "250 °C": {"prefactor_THz": 9.7, "log10_of_the_rate_per_second": {"r²SCAN": -1.7, "HSE06": -2.2, "DD-PBE0": -2.3, "HISS": -3.5, "HSE06, relaxed": -2.4}, "range_in_decades": 1.8}, "400 °C": {"prefactor_THz": 9.6, "log10_of_the_rate_per_second": {"r²SCAN": 1.6, "HSE06": 1.1, "DD-PBE0": 1.1, "HISS": 0.2, "HSE06, relaxed": 1.0}, "range_in_decades": 1.4}}}, {"hop": "F moves to another place", "its_move_Å": 3.39, "its_metals": {"kept": "In", "lost": "In", "gained": "In3"}, "saddles_on_the_way": 1, "film's_change": {"furthest_move": "F by 3.39 Å", "move_over_0.5_Å": "1 F, 5 O and 1 In", "bonds_broken": "3 In–O and 1 Ga–O", "bonds_made": "2 In–O and 1 Ga–O"}, "saddle": {"its_unstable_mode_moves_most": "F", "its_anions": [{"atom": "F", "its_metals_(and_how_many_O_each_has)": "In at 2.13 Å (5 O), In at 2.30 Å (6 O), In at 2.54 Å (5 O), In at 2.65 Å (5 O)", "Bader_charge_e": -0.82}], "atoms_within_3.5_Å_of_the_moving_F_xyz": "F 0.00 0.00 0.00; In 0.38 0.08 -2.10; In -1.01 -1.13 1.72; O 0.78 0.12 2.21; O -1.60 0.70 -1.78; In 1.32 1.83 1.16; In -2.09 1.63 0.00; O -0.10 -2.63 0.30; O 1.78 1.63 -1.16; In 1.92 -1.90 0.44; O 2.10 -1.15 -1.71; O -0.62 2.71 1.41; O -2.39 0.65 1.94; O -2.81 -1.49 0.47", "imaginary_wavenumber_cm⁻¹": 86}, "end": {"it_is": "a fluoride ion", "its_anions": [{"atom": "F", "its_metals_(and_how_many_O_each_has)": "In at 2.19 Å (5 O), In at 2.23 Å (4 O), In at 2.35 Å (5 O), In at 2.44 Å (5 O)", "Bader_charge_e": -0.8}]}, "end_over_the_start_eV": {"r²SCAN": 1.47, "HSE06": 1.5, "DD-PBE0": 1.49, "HISS": 1.47, "HSE06, relaxed": 1.48}, "barrier_eV": {"r²SCAN": 1.7, "HSE06": 1.84, "DD-PBE0": 1.85, "HISS": 2.08, "HSE06, relaxed": 1.85}, "barrier's_range_across_methods": {"eV": 0.38, "percent_of_their_mean": 20}, "zero-point_change_eV": -0.03, "rates": {"100 °C": {"prefactor_THz": 12.0, "log10_of_the_rate_per_second": {"r²SCAN": -9.8, "HSE06": -11.8, "DD-PBE0": -11.9, "HISS": -15.0, "HSE06, relaxed": -11.9}, "range_in_decades": 5.1}, "250 °C": {"prefactor_THz": 11.0, "log10_of_the_rate_per_second": {"r²SCAN": -3.3, "HSE06": -4.7, "DD-PBE0": -4.8, "HISS": -7.0, "HSE06, relaxed": -4.8}, "range_in_decades": 3.7}, "400 °C": {"prefactor_THz": 10.0, "log10_of_the_rate_per_second": {"r²SCAN": 0.3, "HSE06": -0.8, "DD-PBE0": -0.8, "HISS": -2.5, "HSE06, relaxed": -0.9}, "range_in_decades": 2.8}}}], "barriers_of_the_other_hops_that_were_found,_in_r²SCAN_at_the_lower_cutoff_eV": [1.75, 1.81]}], "note_on_the_runs": "A run of rough relaxations has up to four, with the time of all and the steps of the longest.", "run_times": ["rough r²SCAN relaxations of a search, in our DFT code, 6 runs (181 atoms): 473 to 771 s each on 4 vCPUs (AMD EPYC, Intel Xeon).", "rough r²SCAN bands, with their saddles and descents, in our DFT code, 30 runs (181 atoms): 235 to 8,739 s each on 4 vCPUs (AMD EPYC, Intel Xeon).", "r²SCAN saddle search and single point, in our DFT code, 2 runs (181 atoms): 736 to 752 s each on 8 vCPUs (Intel Xeon).", "single points in HSE06, DD-PBE0, HISS, with the search for lower states, in our DFT code, 4 runs (181 atoms): 40 to 65 s each on one H100.", "HSE06 saddle search and single point, in our DFT code, 2 runs (181 atoms): 29 to 31 s each on one H100.", "r²SCAN relaxation and single point, in our DFT code, 2 runs (181 atoms): 448 to 608 s each on 8 vCPUs (Intel Xeon).", "HSE06 relaxation and single point, in our DFT code, 2 runs (181 atoms): 23 to 35 s each on one H100.", "the whole cell's rough r²SCAN force constants, by finite differences, in our DFT code, 3 runs (181 atoms): 230 to 235 s each on one H100."]}